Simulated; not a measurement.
{"material": "Fm-3m ZrB₁₂(100) on Fm-3m SrO(100)", "family": "metals on semiconductors and insulators", "design": {"substrate": "SrO", "film": "ZrB12", "fit": 1}, "method": "One abrupt interface between two stoichiometric slabs in vacuum, at 0 K, with the film strained to the substrate. Indices are on the axes of each space group's standard setting. Each crystal was relaxed beforehand in r²SCAN+rVV10 in VASP. The learned potential PET-MAD ranked its faces and endings, and with D3 chose the arrangement, and but for magnetic metals and some other magnets set the film's thinning and inner displacements and each slab's far face, which DFT holds as they are. r²SCAN+rVV10 in our DFT code (PAW, 480 eV, dipole correction) relaxed up to 6 Å on each side of the interface, and the same atoms of each slab alone, for up to three pairs of endings. The values are those of the pair with the highest work of separation less the cost of its two cuts, which is the potential's less what the bare slabs gain in DFT. Band edges are those of the unstrained bulk crystals in HSE06, plus any spin–orbit shift from r²SCAN in VASP, lined up by the atoms' potentials in each slab's middle, and followed to the interface along any field there.", "check_against_measurements": {"summary": "The barriers were compared with published measurements on 249 pairs, whatever face was measured and with a pair's two barriers related by its measured gap, and were 0.45 eV off for electrons and 0.53 for holes (root mean square), with the largest misses on wide gaps. Their differences between two substrates under one metal beat predicting none, though for electrons only narrowly without the gaps of over 5 eV, but those between two metals on one substrate didn't: they were 0.44 eV off against 0.38, though 70% of those measured at 0.2 eV or more had the right sign. The works were compared with those of 62 pairs, mostly from liquid drops on ceramics or glass and then raised by 28% (the median by which the solid metals' calculated surface energies exceed their liquids' measured surface tensions), and were 0.76 J/m² too high on average, most of all on nitrides, SiC and diamond, and their differences were worse than predicting none (1.04 against 0.54 J/m²). The dipole is unchecked. Where two metals' barriers were calculated to differ by 0.65 eV or more, the measured difference was typically a third of that, so a ranking of metals is the calculation's, and may not hold in real contacts. The 25 electron barriers that were calculated at 0.6 eV or less, with 1.5 eV or more for holes, were 0.5 eV too low on average. About a fifth of the library was added after this comparison: most of its magnets, ordered alloys and semimetals, every crystal of over 24 atoms, and those with Pr, Nd or a noble gas. Eleven electron barriers with those metals, seven of them Cr's, were then 0.77 eV off, or 0.43 without Cr on BN, which was 2.2 eV too low. Three more were stopped unfinished.", "properties": {"electron barrier": {"bar": "missed, with an error in a change of substrate of 0.63 eV, against a bar of 0.40 and 1.31 for predicting no change", "least_change_taken_as_resolved": "0.65 eV"}, "hole barrier": {"bar": "missed, with an error in a change of substrate of 0.80 eV, against a bar of 0.40 and 1.71 for predicting no change", "least_change_taken_as_resolved": "0.8 eV"}}, "failed": {"a barrier's change between two metals on one substrate": "an error of 0.44 eV, against a bar of 0.40 and 0.38 for predicting no change", "work of separation": "an error in a change of 1.04 J/m², against a bar of 0.45 and 0.54 for predicting no change"}}, "known_limit": "Against measurements of liquid metals on crystals with a gap, this method's works of separation did worse than predicting no change. They are those of ideal, clean faces, and can be many times the measured ones, above all on diamond, SiC and nitrides. Our DFT code often warns that a k-mesh, which is shifted off Γ, lacks the crystal's symmetry. For 107 bulk crystals with that warning, the HSE06 gaps were within 0.1 eV of VASP's. Its effect on the slabs is untested.", "warnings": ["Nothing tests whether the two crystals would react, or whether this interface could be grown. Other faces, endings or oxygen contents can give very different values."], "caution": "Some of these results are doubtful; see the notes after them.", "substrate": {"formula": "SrO", "space_group": "Fm-3m", "lattice_lengths_A": [5.149, 5.149, 5.149], "face": "(100)", "cells_in_the_ending": 1, "outer_planes_before_relaxing": "SrO, SrO at 2.6 Å", "hse06_gap_eV": 4.77, "r2scan_rvv10_gap_without_spin_orbit_coupling_eV": 3.75, "spin_orbit_coupling_included": true, "bare_ionisation_energy_eV": 4.81, "bare_electron_affinity_eV": 0.04}, "film": {"formula": "ZrB12", "space_group": "Fm-3m", "lattice_lengths_A": [7.388, 7.388, 7.388], "face": "(100)", "cells_in_the_ending": 1, "outer_planes_before_relaxing": "B₄, B₄ at 1.2 Å, ZrB₄ at 2.4 Å", "note": "The lattice lengths are the unstrained crystal's, and the bare levels the strained film's.", "bare_work_function_eV": 4.75}, "fit": "1 cell of ZrB₁₂(100) on 2 of SrO(100), with [01-1] along [001], in 26.5 Å² and 67 atoms; the film is strained by −1.4% and −1.4% in the plane and +0.8% along its normal", "values": {"electron_barrier_eV": 0.79, "hole_barrier_eV": 3.98, "work_of_separation_J_per_m2": 2.16, "shortest_distance_across_A": 1.51, "interface_dipole_eV": 3.92}, "standard_errors": {}, "definitions": {"electron_barrier_eV": "The substrate's conduction edge less the Fermi level.", "hole_barrier_eV": "The Fermi level less the substrate's valence edge.", "work_of_separation_J_per_m2": "The energy to part the interface into two relaxed slabs, with the film still strained.", "shortest_distance_across_A": "The shortest distance between an atom of the substrate and one of the film.", "interface_dipole_eV": "How far joining raises the film's levels against the substrate's, from where a common vacuum level puts them."}, "search": ["the learned potential PET-MAD, with D3's dispersion, relaxed 32 placings of 2 pairs of endings, and has a work of separation of 2.37 J/m² for this one", "SrO ends, before relaxing and in one cell of its face, in SrO, SrO at 2.6 Å", "ZrB₁₂ ends, before relaxing and in one cell of its face, in B₄, B₄ at 1.2 Å, ZrB₄ at 2.4 Å"], "other_endings": ["in the same DFT with ZrB₁₂ ending in ZrB₄, B₄ at 1.3 Å, B₄ at 2.4 Å, which ranks 1.13 J/m² behind: electron barrier 0.98 eV, hole barrier 3.79 eV, dipole +3.28 eV and work of separation 1.05 J/m² (its joined cell's furthest atom, of O, moved 0.70 Å; less sure, for a field in a slab)"], "bonding": "shortest distance across 1.51 Å (B–O, the film's atom first); contacts within 1.17 times their covalent radii and 0.7 Å of both atoms' shortest: B–O 7.5 per nm² at 1.51 Å, B–Sr 15.1 per nm² at 2.48–3.03 Å", "structure": {"cell_A": [[3.641, 3.641, 0.0], [-3.641, 3.641, 0.0], [0.0, 0.0, 40.32]], "symbols": "Sr O Sr O Sr O Sr O Sr O Sr O Sr O Sr O Sr O Sr O Sr O Sr O Sr O Sr O Zr B B B B B B B B B B B B Zr B B B B B B B B B B B B Zr B B B B B B B B B B B B", "substrate_atoms": 28, "positions_from_the_learned_potential_A": [[3.64, 3.64, 6.55], [-1.82, 5.46, 6.62], [1.82, 1.82, 9.1], [3.64, 3.64, 9.1], [0.0, 0.0, 11.68], [1.82, 1.82, 11.68], [1.82, 1.82, 14.26], [0.0, 0.0, 14.26], [0.0, 0.0, 16.83], [-1.82, 5.46, 16.83], [-1.79, 5.46, 19.37], [0.0, 0.03, 19.42], [0.01, 0.17, 22.0], [-1.67, 5.45, 21.93], [-0.0, 3.64, 6.55], [1.82, 5.46, 6.62], [-1.82, 1.82, 9.1], [-0.0, 3.64, 9.1], [0.0, 3.64, 11.68], [1.82, 5.46, 11.68], [1.82, 5.46, 14.26], [0.0, 3.64, 14.26], [0.0, 3.64, 16.83], [-1.82, 1.82, 16.83], [1.79, 5.46, 19.37], [0.0, 3.61, 19.42], [0.0, 3.45, 21.99], [1.68, 5.45, 21.94], [-0.02, 5.39, 33.32], [-0.91, 3.06, 33.75], [-2.21, 4.12, 33.57], [2.17, 4.04, 33.49], [0.89, 3.0, 33.77], [1.26, 1.76, 32.48], [-1.28, 1.78, 32.51], [0.0, 0.43, 32.58], [-0.0, 2.97, 32.28], [-1.25, 5.42, 31.19], [1.24, 5.42, 31.21], [-0.0, 6.66, 31.23], [-0.0, 4.17, 31.12], [0.01, 1.8, 29.91], [2.43, 3.03, 29.93], [1.26, 4.23, 29.91], [-1.26, 4.21, 29.91], [-2.43, 3.02, 29.94], [1.23, 5.44, 28.66], [-1.24, 5.44, 28.66], [-0.0, 4.2, 28.66], [-0.0, 6.68, 28.66], [-1.25, 1.8, 27.44], [1.25, 1.8, 27.45], [-0.0, 3.03, 27.41], [-0.0, 0.57, 27.4], [-0.0, 5.44, 26.5], [-1.28, 2.97, 26.15], [-2.35, 4.29, 26.15], [2.35, 4.28, 26.15], [1.28, 2.96, 26.15], [0.92, 1.8, 24.62], [-0.93, 1.8, 24.63], [0.0, 0.38, 25.0], [-0.0, 3.22, 25.0], [-1.47, 5.45, 23.43], [1.47, 5.44, 23.44], [-0.01, 6.22, 24.16], [0.0, 4.67, 24.15]], "relaxed_positions_A": [[3.64, 3.64, 6.55], [-1.82, 5.46, 6.62], [1.82, 1.82, 9.1], [3.64, 3.64, 9.1], [0.0, 0.0, 11.68], [1.82, 1.82, 11.68], [1.82, 1.82, 14.26], [0.0, 0.0, 14.26], [0.0, 0.0, 16.83], [-1.82, 5.46, 16.83], [-1.79, 5.46, 19.39], [-0.0, 0.02, 19.39], [0.0, 0.16, 21.98], [-1.68, 5.45, 21.94], [-0.0, 3.64, 6.55], [1.82, 5.46, 6.62], [-1.82, 1.82, 9.1], [-0.0, 3.64, 9.1], [0.0, 3.64, 11.68], [1.82, 5.46, 11.68], [1.82, 5.46, 14.26], [0.0, 3.64, 14.26], [0.0, 3.64, 16.83], [-1.82, 1.82, 16.83], [1.79, 5.46, 19.39], [0.0, 3.61, 19.39], [0.0, 3.46, 21.97], [1.68, 5.45, 21.94], [-0.02, 5.39, 33.35], [-0.91, 3.07, 33.78], [-2.21, 4.12, 33.6], [2.17, 4.04, 33.51], [0.89, 3.0, 33.79], [1.26, 1.77, 32.51], [-1.28, 1.79, 32.54], [0.0, 0.43, 32.6], [-0.0, 2.97, 32.31], [-1.25, 5.43, 31.22], [1.25, 5.43, 31.24], [-0.0, 6.67, 31.25], [-0.0, 4.18, 31.15], [0.01, 1.81, 29.94], [2.43, 3.04, 29.96], [1.26, 4.23, 29.94], [-1.26, 4.22, 29.94], [-2.43, 3.03, 29.96], [1.24, 5.45, 28.68], [-1.24, 5.44, 28.69], [0.0, 4.21, 28.68], [-0.0, 6.69, 28.69], [-1.27, 1.81, 27.45], [1.27, 1.81, 27.45], [-0.0, 3.03, 27.45], [-0.0, 0.58, 27.44], [-0.0, 5.45, 26.45], [-1.27, 2.98, 26.16], [-2.36, 4.28, 26.16], [2.36, 4.28, 26.16], [1.27, 2.97, 26.16], [0.93, 1.81, 24.65], [-0.93, 1.81, 24.65], [-0.0, 0.38, 25.0], [0.0, 3.24, 25.0], [-1.48, 5.45, 23.44], [1.48, 5.45, 23.44], [-0.01, 6.23, 24.14], [0.0, 4.67, 24.14]], "largest_force_eV_per_A": 0.045}, "notes_on_the_results": {"warnings": ["The slab of SrO carries a field, by which its levels are put 0.25 eV lower at the interface than in its middle. The values are less sure for that."]}, "run_times": ["structure search with the learned potential PET-MAD and D3 (67 atoms): 131 s on 16 vCPUs (AMD EPYC).", "r²SCAN+rVV10 potentials and edges of a bulk crystal in our DFT code (2 atoms): 6 s on 16 vCPUs (Intel Xeon).", "HSE06 band edges of a bulk crystal in our DFT code (2 atoms): 6 s on 16 vCPUs (Intel Xeon).", "r²SCAN+rVV10 relaxation of a slab in our DFT code (67 atoms): 388 s on 16 vCPUs (AMD EPYC).", "r²SCAN+rVV10 single point of a slab in our DFT code (67 atoms): 195 s on 16 vCPUs (AMD EPYC).", "r²SCAN+rVV10 relaxation of a slab in our DFT code, 3 runs (28 to 39 atoms): 22 to 53 s each on 16 vCPUs (AMD EPYC, Intel Xeon).", "r²SCAN+rVV10 single point of a slab in our DFT code, 4 runs (28 to 67 atoms): 26 to 106 s each on 16 vCPUs (Intel Xeon).", "r²SCAN+rVV10 relaxation of a slab in our DFT code (67 atoms): 323 s on 16 vCPUs (AMD EPYC)."]}